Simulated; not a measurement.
{"material": "perovskite CaTiO₃ with 1 La for Ca and 1 Al for Ti in 8 formula units, with its cations in a quasi-random order, stress-free", "wanted": "its energy against competing phases", "series": ["perovskite CaTiO₃ with n times 1 La for Ca and 1 Al for Ti, with its cations in a quasi-random order, stress-free: the share changes", "perovskite ATiO₃ with 1 La for A and 1 Al for Ti in 8 formula units, with its cations in a quasi-random order, stress-free: A changes", "perovskite CaTiO₃ with 1 M for Ca and 1 Al for Ti in 8 formula units, with its cations in a quasi-random order, stress-free: M changes", "perovskite CaTiO₃ with 1 La for Ca and 1 M for Ti in 8 formula units, with its cations in a quasi-random order, stress-free: M changes", "perovskite CaTiO₃ with 1 La for Ca in 8 formula units, made neutral, with its cations in a quasi-random order, stress-free: what makes it neutral changes"], "method": "Plane-wave PAW DFT in VASP 6.6.1 (a patched build, r10), at 0 K and without spin, in a neutral periodic cell, Ca₇LaTi₇AlO₂₄. It has a cutoff of 600 eV, mostly the GW potentials, a correction for Pulay stress, and 8 k-points, moved a quarter of a step off Γ. Its cations' order is the one in that cell whose pair correlations are nearest to a random alloy's. The learned potential PET-MAD searched for distortions from 34 shaken starts, and PBEsol relaxed its lowest 3 minima and went on from the lowest. Each functional relaxed the atoms and the lattice itself, and went on downhill wherever a vibration at Γ was unstable, alone or with a strain, whose stiffness was taken from the learned potential. So only distortions with this cell's period were tried. Each other phase has its own search and relaxations, in a cell and on a k-mesh of its own. HSE06's energies are for the r²SCAN+rVV10 structures, as PBEsol's on a fine k-mesh plus the hybrid's change from it on a coarse one.", "definitions": "A formula unit is that of the undoped host, CaTiO₃, with its share of any added or missing atoms. Energies have no zero-point or thermal part, and no surfaces. A cell's framework is the bonds of the cations on Ti's sites, up to 1.3 times each one's mean length. The cell counts as its phase while it keeps most of the ideal framework's bonds, gains few others, and keeps roughly its shape, so it may be tilted, distorted, or rebuilt around a dopant. Coordinations are Hoppe's effective ones. Other compounds of these elements, which weren't tried, may lie lower.", "known_errors": ["These energies have no check against measurements for such oxides.", "In four cases, finer k-meshes moved these energies by up to 1.5 meV per formula unit (6% of that difference), and HSE06's by up to 4 meV (1% of that one).", "A doped cell is one arrangement, and not an average over them. So the arrangement, and the cell's shape, can decide the sign of a change, and of a trend with the share.", "The learned potential slightly favours polar forms. Of the first 135 cells that were searched again from another seed, two ended lower, by 1 and 4 meV per formula unit. "], "a_formula_unit_could_split_into": {"perovskite CaTiO₃": 0.875, "perovskite LaAlO₃": 0.125}, "its energy over the compounds into which it could split, in meV per formula unit": {"r²SCAN+rVV10": 33.3, "PBEsol": 25.4, "LDA": 31.9, "HSE06": 24.3, "methods_agree_on_the_sign": "yes"}, "each_phase_in_r²SCAN+rVV10": {"perovskite": {"space_group": "P1", "a_b_c_A": [3.808, 3.813, 3.808], "volume_per_formula_unit_A3": 55.29, "mean_bond_A_and_coordination": {"Ca": [2.487, 7.9], "La": [2.555, 9.0], "Ti": [1.95, 6.0], "Al": [1.918, 6.0]}, "framework's_bonds": {"ideal": 48, "lost": 0, "new": 0}, "largest_shift_from_an_ideal_site_A": 0.48, "HSE06_gap_eV": 3.83}, "perovskite CaTiO₃": {"space_group": "Pnma", "a_b_c_A": [3.813, 3.813, 3.802], "volume_per_formula_unit_A3": 55.25, "mean_bond_A_and_coordination": {"Ca": [2.462, 7.7], "Ti": [1.953, 6.0]}, "framework's_bonds": {"ideal": 24, "lost": 0, "new": 0}, "largest_shift_from_an_ideal_site_A": 0.44, "HSE06_gap_eV": 3.97}, "perovskite LaAlO₃": {"space_group": "Imma", "a_b_c_A": [3.784, 3.775, 3.784], "volume_per_formula_unit_A3": 54.04, "mean_bond_A_and_coordination": {"La": [2.65, 11.4], "Al": [1.896, 6.0]}, "framework's_bonds": {"ideal": 24, "lost": 0, "new": 0}, "largest_shift_from_an_ideal_site_A": 0.18, "HSE06_gap_eV": 5.15}}, "run_times": ["a search with the learned potential PET-MAD, 3 runs (20 to 40 atoms): 93 to 206 s each on 16 vCPUs (AMD EPYC).", "PBEsol relaxation in VASP, 4 runs (40 atoms): 228 to 691 s each on 32 vCPUs (AMD EPYC, Intel Xeon).", "PBEsol forces on displaced atoms in VASP, 13 runs (40 atoms): 1,219 to 2,236 s each on 32 vCPUs (AMD EPYC, Intel Xeon).", "r²SCAN+rVV10 relaxation in VASP (40 atoms): 972 s on 32 vCPUs (AMD EPYC).", "PBEsol permittivity and Born charges by perturbation theory in VASP, 2 runs (40 atoms): 1,636 to 1,824 s each on 32 vCPUs (AMD EPYC).", "r²SCAN+rVV10 forces on displaced atoms in VASP, 8 runs (40 atoms): 647 to 1,467 s each on 32 vCPUs (AMD EPYC, Intel Xeon).", "r²SCAN+rVV10 relaxation under constant forces in VASP, 4 runs (40 atoms): 1,324 to 1,756 s each on 32 vCPUs (AMD EPYC, Intel Xeon).", "r²SCAN+rVV10 levels on a fine mesh in VASP (40 atoms): 888 s on 32 vCPUs (AMD EPYC).", "PBEsol relaxation under constant forces in VASP, 2 runs (40 atoms): 513 to 844 s each on 32 vCPUs (AMD EPYC).", "PBEsol levels on a fine mesh in VASP, 2 runs (40 atoms): 538 to 597 s each on 32 vCPUs (AMD EPYC).", "LDA relaxation in VASP (40 atoms): 832 s on 32 vCPUs (AMD EPYC).", "LDA forces on displaced atoms in VASP, 3 runs (40 atoms): 751 to 1,858 s each on 32 vCPUs (AMD EPYC).", "LDA permittivity and Born charges by perturbation theory in VASP (40 atoms): 1,627 s on 32 vCPUs (AMD EPYC).", "LDA relaxation under constant forces in VASP, 2 runs (40 atoms): 403 to 429 s each on 32 vCPUs (AMD EPYC, Intel Xeon).", "LDA levels on a fine mesh in VASP (40 atoms): 637 s on 32 vCPUs (AMD EPYC).", "HSE06 single point in VASP, 3 runs (20 to 40 atoms): 255 to 1,231 s each on 32 vCPUs (AMD EPYC).", "dielectric-dependent hybrid single point in VASP (40 atoms): 1,046 s on 32 vCPUs (AMD EPYC).", "PBEsol relaxation in VASP, 6 runs (20 atoms): 97 to 380 s each on 16 vCPUs (AMD EPYC, Intel Xeon).", "PBEsol forces on displaced atoms in VASP, 4 runs (20 atoms): 582 to 889 s each on 16 vCPUs (AMD EPYC, Intel Xeon).", "r²SCAN+rVV10 relaxation in VASP, 2 runs (20 atoms): 630 to 671 s each on 16 vCPUs (AMD EPYC).", "PBEsol permittivity and Born charges by perturbation theory in VASP, 2 runs (20 atoms): 805 to 872 s each on 16 vCPUs (AMD EPYC).", "r²SCAN+rVV10 forces on displaced atoms in VASP, 5 runs (20 atoms): 498 to 1,066 s each on 16 vCPUs (AMD EPYC, Intel Xeon).", "LDA relaxation in VASP, 2 runs (20 atoms): 141 to 229 s each on 16 vCPUs (AMD EPYC).", "LDA forces on displaced atoms in VASP, 3 runs (20 atoms): 151 to 623 s each on 16 vCPUs (AMD EPYC).", "PBEsol levels on a fine mesh in VASP, 2 runs (20 atoms): 107 to 130 s each on 16 vCPUs (AMD EPYC, Intel Xeon)."]}